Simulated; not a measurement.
{"material": "P4₁2₁2 TeO₂(100) on R-3m RbDyS₂(11-20)", "family": "junctions of semiconductors and insulators", "design": {"substrate": "RbDyS2", "film": "TeO2", "fit": 1}, "method": "One abrupt interface between two stoichiometric slabs in vacuum, at 0 K, with the film strained to the substrate. Indices are on the axes of each space group's standard setting. Each crystal was relaxed beforehand in r²SCAN+rVV10 in VASP. The learned potential PET-MAD ranked its faces and endings, and with D3 chose the arrangement, and but for magnetic metals and some other magnets set the film's thinning and inner displacements and each slab's far face, which DFT holds as they are. r²SCAN+rVV10 in our DFT code (PAW, 480 eV, dipole correction) relaxed up to 6 Å on each side of the interface, and the same atoms of each slab alone, for up to three pairs of endings. The values are those of the pair with the highest work of separation less the cost of its two cuts, which is the potential's less what the bare slabs gain in DFT. Band edges are those of the unstrained bulk crystals in HSE06, plus any spin–orbit shift from r²SCAN in VASP, lined up by the atoms' potentials in each slab's middle, and followed to the interface along any field there.", "check_against_measurements": {"summary": "The valence offsets were compared with published measurements on 103 pairs, whatever face was measured, and the conduction offsets on 40, many of them derived from measured gaps. They were 0.91 and 0.93 eV off (root mean square). Half of the valence offsets were within 0.38 eV, but 19 missed by over 1 eV, and the worst by 3.9 eV. Sorted afterwards, those with a face that is said to be made neutral by a partly filled plane, or with a warning of a field, did no better than predicting no change, and those with a gap of over 6 eV were about 1.2 eV off. The work and the dipole are unchecked. About a fifth of the library was added after this comparison: most of its magnets, ordered alloys and semimetals, every crystal of over 24 atoms, and those with Pr, Nd or a noble gas.", "properties": {"valence offset": {"bar": "missed, with a mean error in a change of 0.92 eV, against a bar of 0.35 and 1.76 for predicting no change", "least_change_taken_as_resolved": "0.95 eV"}, "conduction offset": {"bar": "missed, with a mean error in a change of 0.70 eV, against a bar of 0.35 and 1.42 for predicting no change", "least_change_taken_as_resolved": "0.95 eV"}}}, "known_limit": "Where our DFT code holds a lanthanide's 4f shell in the core, it uses pslibrary's PAW files with an added f projector. That projector was set by agreement with VASP, so a repeat in VASP isn't wholly independent.", "warnings": ["The 4f electrons of Dy are held in the core, as for a trivalent atom, by pslibrary's PAW files with an added f projector that was set by agreement with VASP.", "Nothing tests how far the two crystals would react in time, or whether this interface could be grown. Other faces, endings or oxygen contents can give very different values."], "caution": "Some of these results are doubtful; see the notes after them.", "substrate": {"formula": "RbDyS2", "space_group": "R-3m", "lattice_lengths_A": [4.041, 4.041, 22.827], "face": "(11-20)", "cells_in_the_ending": 1, "outer_planes_before_relaxing": "RbDyS₂, RbDyS₂ at 2.0 Å", "on_the_relaxed_bare_face": "each element's outermost atom lies at a depth of 0.0 Å for Rb, 0.3 Å for S and 0.7 Å for Dy", "hse06_gap_eV": 3.14, "r2scan_rvv10_gap_without_spin_orbit_coupling_eV": 2.6, "spin_orbit_coupling_included": true, "bare_ionisation_energy_eV": 5.22, "bare_electron_affinity_eV": 2.08}, "film": {"formula": "TeO2", "space_group": "P4_12_12", "lattice_lengths_A": [4.776, 4.776, 7.6], "face": "(100)", "cells_in_the_ending": 1, "outer_planes_before_relaxing": "Te, O at 0.5 Å, O₂ at 1.1 Å, O at 1.6 Å (the cut goes through a plane of Te₂, and leaves it partly filled, with Te)", "on_the_relaxed_bare_face": "each element's outermost atom lies at a depth of 0.0 Å for Te and 0.1 Å for O", "note": "The lattice lengths are the unstrained crystal's, and the bare levels the strained film's.", "hse06_gap_eV": 4.13, "r2scan_rvv10_gap_without_spin_orbit_coupling_eV": 3.46, "spin_orbit_coupling_included": true, "bare_ionisation_energy_eV": 6.5, "bare_electron_affinity_eV": 2.38}, "fit": "3 cells of TeO₂(100) on 2 of RbDyS₂(11-20), with [011] along [2-201], in 106.5 Å² and 216 atoms; the film is strained by +0.1% and −2.3% in the plane and +1.5% along its normal", "values": {"valence_offset_eV": -0.86, "conduction_offset_eV": 0.13, "work_of_separation_J_per_m2": 0.84, "shortest_distance_across_A": 2.14, "interface_dipole_eV": 0.43, "alignment": "between types I and II, as the two conduction edges are nearly level"}, "standard_errors": {}, "definitions": {"valence_offset_eV": "The film's valence edge less the substrate's.", "conduction_offset_eV": "The film's conduction edge less the substrate's.", "work_of_separation_J_per_m2": "The energy to part the interface into two relaxed slabs, with the film still strained.", "shortest_distance_across_A": "The shortest distance between an atom of the substrate and one of the film.", "interface_dipole_eV": "How far joining raises the film's levels against the substrate's, from where a common vacuum level puts them."}, "search": ["the learned potential PET-MAD, with D3's dispersion, relaxed 32 placings, and has a work of separation of 0.86 J/m² for this one", "RbDyS₂ ends, before relaxing and in one cell of its face, in RbDyS₂, RbDyS₂ at 2.0 Å", "TeO₂ ends, before relaxing and in one cell of its face, in Te, O at 0.5 Å, O₂ at 1.1 Å, O at 1.6 Å (the cut goes through a plane of Te₂, and leaves it partly filled, with Te)", "TeO₂ is chiral, and the search may have laid it in either hand", "the potential has no spin, and was given Y in place of Dy"], "other_endings": [], "bonding": "shortest distance across 2.14 Å (O–Dy, the film's atom first); contacts within 1.17 times their covalent radii and 0.7 Å of both atoms' shortest: O–Dy 1.9 per nm² at 2.14–2.24 Å, Te–S 2.8 per nm² at 2.58–2.83 Å, O–Rb 5.6 per nm² at 2.66–3.22 Å", "structure": {"cell_A": [[-4.666, 7.609, 0.0], [-9.333, -7.609, 0.0], [0.0, 0.0, 51.2]], "symbols": "Rb Dy S S Rb Dy S S Rb Dy S S Rb Dy S S Rb Dy S S Rb Dy S S Rb Dy S S Rb Dy S S Rb Dy S S Rb Dy S S Rb Dy S S Rb Dy S S Rb Dy S S Rb Dy S S Rb Dy S S Rb Dy S S Rb Dy S S Rb Dy S S Te O O O O Te Te O O O O Te Te O O O O Te Te O O O O Te Te O O O O Te Te O O O O Te Te O O O O Te Te O O O O Te Te O O O O Te Te O O O O Te Te O O O O Te Te O O O O Te Te O O O O Te Te O O O O Te Te O O O O Te Te O O O O Te Te O O O O Te Te O O O O Te Te O O O O Te Te O O O O Te Te O O O O Te Te O O O O Te Te O O O O Te Te O O O O Te", "substrate_atoms": 72, "positions_from_the_learned_potential_A": [[-9.33, -7.61, 6.62], [-11.66, -3.8, 7.32], [-4.49, 2.4, 6.9], [-9.5, -2.4, 6.9], [-3.5, 0.0, 8.87], [-8.17, -3.8, 8.82], [-10.45, -5.36, 9.01], [-3.55, 5.36, 9.01], [-14.0, -0.0, 11.02], [-11.67, -3.8, 11.06], [-4.66, 2.35, 10.98], [-9.34, -2.35, 10.98], [-3.5, 0.0, 13.02], [-8.17, -3.8, 13.02], [-10.5, -5.28, 13.02], [-3.5, 5.28, 13.02], [-0.0, 0.0, 15.04], [-2.33, 3.8, 15.04], [-4.67, 2.33, 15.04], [-9.33, -2.33, 15.04], [-3.5, 0.0, 17.06], [-8.17, -3.8, 17.06], [-10.5, -5.28, 17.06], [-3.5, 5.28, 17.06], [-4.67, 7.6, 19.12], [-11.65, -3.79, 19.04], [-4.67, 2.37, 19.06], [-9.31, -2.38, 19.13], [-3.74, 0.08, 21.2], [-8.12, -3.9, 21.18], [-10.5, -5.39, 21.06], [-3.48, 5.36, 21.06], [-7.09, 0.41, 24.66], [-2.47, 3.65, 22.8], [-4.84, 2.49, 23.09], [-9.25, -2.55, 23.26], [-7.0, 0.0, 6.62], [-4.66, -3.8, 7.32], [-6.82, -5.21, 6.9], [-7.17, 5.21, 6.9], [-10.5, 0.0, 8.87], [-5.83, 3.81, 8.82], [-8.11, 2.25, 9.01], [-5.88, -2.25, 9.01], [-7.0, -0.0, 11.02], [-4.67, -3.8, 11.06], [-6.99, -5.25, 10.98], [-7.01, 5.26, 10.98], [-10.5, 0.0, 13.02], [-5.83, 3.8, 13.02], [-8.17, 2.33, 13.02], [-5.83, -2.33, 13.02], [-7.0, 0.0, 15.04], [-4.67, -3.8, 15.04], [-7.0, -5.28, 15.04], [-7.0, 5.28, 15.04], [-10.5, 0.0, 17.06], [-5.83, 3.8, 17.06], [-8.17, 2.33, 17.06], [-5.83, -2.33, 17.06], [-6.98, -0.04, 19.17], [-4.68, -3.81, 19.08], [-6.98, -5.32, 19.08], [-7.05, 5.31, 19.04], [-10.36, -0.11, 21.34], [-5.83, 3.9, 21.07], [-8.1, 2.3, 21.05], [-5.85, -2.38, 21.17], [-9.66, -7.04, 24.09], [-9.2, 3.67, 22.94], [-6.83, -5.38, 23.17], [-7.12, 5.49, 22.97], [-11.2, 0.16, 44.58], [-5.04, -0.95, 44.43], [-8.24, 4.4, 43.55], [-10.54, 1.77, 43.9], [-2.78, -0.37, 42.98], [-4.18, -1.78, 42.6], [-9.06, 2.3, 42.33], [-5.6, -3.96, 41.8], [-2.74, -2.08, 41.09], [-9.74, 0.84, 41.31], [-7.95, 2.71, 40.6], [-6.75, 4.09, 40.06], [-11.19, 0.3, 39.88], [-5.31, -1.08, 39.39], [-8.27, 4.59, 38.68], [-10.61, 1.73, 38.8], [-2.97, -0.23, 38.12], [-4.24, -1.58, 37.65], [-9.03, 2.22, 37.39], [-5.63, -4.04, 36.94], [-2.65, -2.08, 36.27], [-9.65, 0.77, 36.37], [-7.98, 2.75, 35.69], [-6.69, 4.09, 35.24], [-11.24, 0.29, 34.98], [-5.31, -1.05, 34.5], [-8.27, 4.59, 33.83], [-10.61, 1.73, 33.95], [-2.97, -0.23, 33.28], [-4.24, -1.58, 32.81], [-9.03, 2.22, 32.54], [-5.63, -4.04, 32.09], [-2.65, -2.08, 31.42], [-9.65, 0.77, 31.52], [-7.95, 2.7, 30.81], [-6.73, 4.09, 30.34], [-11.13, 0.22, 30.09], [-5.34, -1.17, 29.57], [-8.13, 4.56, 28.9], [-10.48, 1.62, 28.9], [-2.98, -0.22, 28.42], [-4.06, -1.63, 27.75], [-9.4, 2.1, 27.29], [-6.18, -4.43, 26.6], [-2.59, -2.06, 26.35], [-9.55, 0.57, 26.31], [-8.1, 3.23, 24.84], [-6.5, 4.23, 25.15], [-1.87, 0.16, 44.58], [-9.7, -0.95, 44.43], [-8.24, -3.21, 43.55], [-1.21, 1.77, 43.9], [-7.45, -0.37, 42.98], [-8.84, -1.78, 42.6], [-9.06, -5.31, 42.33], [-10.27, -3.96, 41.8], [-7.41, -2.08, 41.09], [-9.74, -6.77, 41.31], [-7.95, -4.9, 40.6], [-6.75, -3.52, 40.06], [-1.86, 0.3, 39.88], [-9.97, -1.08, 39.39], [-8.27, -3.02, 38.68], [-1.28, 1.73, 38.8], [-7.64, -0.23, 38.12], [-8.9, -1.58, 37.65], [-9.03, -5.39, 37.39], [-10.3, -4.04, 36.94], [-7.31, -2.08, 36.27], [-9.65, -6.84, 36.37], [-7.98, -4.85, 35.69], [-6.69, -3.52, 35.24], [-1.91, 0.29, 34.98], [-9.98, -1.05, 34.5], [-8.27, -3.02, 33.83], [-1.28, 1.73, 33.95], [-7.64, -0.23, 33.28], [-8.9, -1.58, 32.81], [-9.03, -5.39, 32.54], [-10.3, -4.04, 32.09], [-7.31, -2.08, 31.42], [-9.65, -6.84, 31.52], [-7.96, -4.87, 30.78], [-6.7, -3.5, 30.35], [-1.89, 0.2, 30.21], [-9.88, -1.12, 29.72], [-8.08, -2.94, 28.85], [-1.22, 1.68, 29.21], [-7.62, -0.03, 28.36], [-8.76, -1.47, 27.87], [-9.22, -5.54, 27.76], [-10.71, -4.24, 27.48], [-7.52, -1.92, 26.3], [-9.7, -6.99, 26.77], [-8.76, -4.47, 25.77], [-7.27, -3.5, 25.15], [-6.53, 0.16, 44.58], [-5.04, 6.66, 44.43], [-3.58, 4.4, 43.55], [-5.88, 1.77, 43.9], [-12.12, -0.37, 42.98], [-4.18, 5.83, 42.6], [-4.39, 2.3, 42.33], [-5.6, 3.65, 41.8], [-12.07, -2.08, 41.09], [-5.07, 0.84, 41.31], [-3.28, 2.71, 40.6], [-11.42, -3.52, 40.06], [-6.52, 0.3, 39.88], [-5.31, 6.52, 39.39], [-3.6, 4.59, 38.68], [-5.95, 1.73, 38.8], [-12.31, -0.23, 38.12], [-4.24, 6.03, 37.65], [-4.36, 2.22, 37.39], [-5.63, 3.57, 36.94], [-11.98, -2.08, 36.27], [-4.99, 0.77, 36.37], [-3.31, 2.75, 35.69], [-11.36, -3.52, 35.24], [-6.58, 0.29, 34.98], [-5.31, 6.56, 34.5], [-3.6, 4.59, 33.83], [-5.95, 1.73, 33.95], [-12.31, -0.23, 33.28], [-4.24, 6.03, 32.81], [-4.36, 2.22, 32.54], [-5.63, 3.57, 32.09], [-11.98, -2.08, 31.42], [-4.99, 0.77, 31.52], [-3.28, 2.68, 30.84], [-11.43, -3.53, 30.34], [-6.45, 0.23, 30.11], [-5.3, 6.49, 29.73], [-3.66, 4.5, 28.98], [-5.64, 1.66, 29.06], [-12.21, -0.4, 28.38], [-4.25, 5.97, 27.93], [-4.64, 1.88, 27.4], [-6.16, 2.75, 26.65], [-3.22, 5.22, 26.27], [-4.94, 0.25, 26.59], [-2.15, 3.1, 24.86], [-10.8, -3.12, 25.9]], "relaxed_positions_A": [[-9.33, -7.61, 6.62], [-11.66, -3.8, 7.32], [-4.49, 2.4, 6.9], [-9.5, -2.4, 6.9], [-3.5, 0.0, 8.87], [-8.17, -3.8, 8.82], [-10.45, -5.36, 9.01], [-3.55, 5.36, 9.01], [-14.0, -0.0, 11.02], [-11.67, -3.8, 11.06], [-4.66, 2.35, 10.98], [-9.34, -2.35, 10.98], [-3.5, 0.0, 13.02], [-8.17, -3.8, 13.02], [-10.5, -5.28, 13.02], [-3.5, 5.28, 13.02], [0.0, 0.0, 15.04], [-2.33, 3.8, 15.04], [-4.67, 2.33, 15.04], [-9.33, -2.33, 15.04], [-3.5, 0.0, 17.06], [-8.17, -3.8, 17.06], [-10.5, -5.28, 17.06], [-3.5, 5.28, 17.06], [-4.67, 7.59, 19.11], [-11.66, -3.8, 19.02], [-4.67, 2.37, 19.07], [-9.31, -2.38, 19.13], [-3.75, 0.08, 21.2], [-8.11, -3.91, 21.14], [-10.5, -5.39, 21.05], [-3.49, 5.36, 21.06], [-7.09, 0.4, 24.66], [-2.46, 3.65, 22.78], [-4.84, 2.51, 23.11], [-9.22, -2.55, 23.25], [-7.0, 0.0, 6.62], [-4.66, -3.8, 7.32], [-6.82, -5.21, 6.9], [-7.17, 5.21, 6.9], [-10.5, 0.0, 8.87], [-5.83, 3.81, 8.82], [-8.11, 2.25, 9.01], [-5.88, -2.25, 9.01], [-7.0, -0.0, 11.02], [-4.67, -3.8, 11.06], [-6.99, -5.25, 10.98], [-7.01, 5.26, 10.98], [-10.5, 0.0, 13.02], [-5.83, 3.8, 13.02], [-8.17, 2.33, 13.02], [-5.83, -2.33, 13.02], [-7.0, 0.0, 15.04], [-4.67, -3.8, 15.04], [-7.0, -5.28, 15.04], [-7.0, 5.28, 15.04], [-10.5, 0.0, 17.06], [-5.83, 3.8, 17.06], [-8.17, 2.33, 17.06], [-5.83, -2.33, 17.06], [-6.98, -0.04, 19.16], [-4.67, -3.81, 19.05], [-6.98, -5.32, 19.08], [-7.05, 5.31, 19.04], [-10.36, -0.12, 21.34], [-5.83, 3.89, 21.07], [-8.1, 2.3, 21.05], [-5.85, -2.4, 21.16], [-9.65, -7.07, 24.08], [-9.2, 3.66, 22.93], [-6.84, -5.37, 23.15], [-7.14, 5.49, 22.96], [-11.19, 0.17, 44.56], [-5.03, -0.94, 44.41], [-8.24, 4.41, 43.52], [-10.53, 1.78, 43.87], [-2.77, -0.36, 42.96], [-4.17, -1.76, 42.57], [-9.05, 2.31, 42.31], [-5.6, -3.94, 41.77], [-2.73, -2.07, 41.07], [-9.73, 0.85, 41.28], [-7.94, 2.72, 40.58], [-6.74, 4.1, 40.04], [-11.18, 0.31, 39.86], [-5.3, -1.07, 39.36], [-8.26, 4.6, 38.66], [-10.6, 1.74, 38.77], [-2.97, -0.22, 38.1], [-4.23, -1.57, 37.63], [-9.02, 2.23, 37.37], [-5.62, -4.03, 36.91], [-2.64, -2.06, 36.24], [-9.64, 0.78, 36.35], [-7.97, 2.77, 35.66], [-6.68, 4.1, 35.21], [-11.23, 0.3, 34.95], [-5.3, -1.04, 34.47], [-8.26, 4.6, 33.81], [-10.6, 1.74, 33.92], [-2.97, -0.22, 33.25], [-4.23, -1.57, 32.78], [-9.02, 2.23, 32.52], [-5.62, -4.03, 32.07], [-2.64, -2.06, 31.39], [-9.64, 0.78, 31.5], [-7.93, 2.71, 30.8], [-6.73, 4.1, 30.32], [-11.13, 0.23, 30.07], [-5.33, -1.16, 29.58], [-8.13, 4.57, 28.9], [-10.48, 1.63, 28.88], [-2.96, -0.24, 28.42], [-4.06, -1.63, 27.76], [-9.43, 2.1, 27.27], [-6.2, -4.49, 26.54], [-2.64, -2.09, 26.36], [-9.53, 0.53, 26.34], [-8.1, 3.23, 24.83], [-6.53, 4.24, 25.14], [-1.86, 0.17, 44.56], [-9.69, -0.94, 44.41], [-8.24, -3.2, 43.52], [-1.2, 1.78, 43.87], [-7.44, -0.36, 42.96], [-8.83, -1.76, 42.57], [-9.05, -5.29, 42.31], [-10.26, -3.94, 41.77], [-7.4, -2.07, 41.07], [-9.73, -6.76, 41.28], [-7.94, -4.88, 40.58], [-6.74, -3.51, 40.04], [-1.85, 0.31, 39.86], [-9.96, -1.07, 39.36], [-8.26, -3.01, 38.66], [-1.27, 1.74, 38.77], [-7.63, -0.22, 38.1], [-8.89, -1.57, 37.63], [-9.02, -5.38, 37.37], [-10.29, -4.03, 36.91], [-7.3, -2.06, 36.24], [-9.64, -6.83, 36.35], [-7.97, -4.84, 35.66], [-6.68, -3.51, 35.21], [-1.9, 0.3, 34.95], [-9.97, -1.04, 34.47], [-8.26, -3.01, 33.81], [-1.27, 1.74, 33.92], [-7.63, -0.22, 33.25], [-8.89, -1.57, 32.78], [-9.02, -5.38, 32.52], [-10.29, -4.03, 32.07], [-7.3, -2.06, 31.39], [-9.64, -6.83, 31.5], [-7.95, -4.86, 30.77], [-6.7, -3.49, 30.33], [-1.87, 0.21, 30.18], [-9.89, -1.11, 29.69], [-8.08, -2.94, 28.84], [-1.2, 1.67, 29.18], [-7.6, -0.06, 28.35], [-8.74, -1.47, 27.85], [-9.22, -5.53, 27.73], [-10.7, -4.24, 27.45], [-7.54, -1.95, 26.3], [-9.7, -6.97, 26.74], [-8.77, -4.46, 25.74], [-7.29, -3.49, 25.09], [-6.52, 0.17, 44.56], [-5.03, 6.67, 44.41], [-3.57, 4.41, 43.52], [-5.87, 1.78, 43.87], [-12.11, -0.36, 42.96], [-4.17, 5.84, 42.57], [-4.38, 2.31, 42.31], [-5.6, 3.67, 41.77], [-12.06, -2.07, 41.07], [-5.06, 0.85, 41.28], [-3.27, 2.72, 40.58], [-11.41, -3.51, 40.04], [-6.51, 0.31, 39.86], [-5.3, 6.54, 39.36], [-3.6, 4.6, 38.66], [-5.94, 1.74, 38.77], [-12.3, -0.22, 38.1], [-4.23, 6.04, 37.63], [-4.35, 2.23, 37.37], [-5.62, 3.58, 36.91], [-11.97, -2.06, 36.24], [-4.98, 0.78, 36.35], [-3.31, 2.77, 35.66], [-11.35, -3.51, 35.21], [-6.57, 0.3, 34.95], [-5.3, 6.57, 34.47], [-3.6, 4.6, 33.81], [-5.94, 1.74, 33.92], [-12.3, -0.22, 33.25], [-4.23, 6.04, 32.78], [-4.35, 2.23, 32.52], [-5.62, 3.58, 32.07], [-11.97, -2.06, 31.39], [-4.98, 0.78, 31.5], [-3.26, 2.7, 30.83], [-11.42, -3.52, 30.33], [-6.45, 0.23, 30.09], [-5.29, 6.5, 29.71], [-3.64, 4.53, 28.96], [-5.64, 1.66, 29.04], [-12.22, -0.38, 28.37], [-4.24, 5.99, 27.92], [-4.66, 1.9, 27.37], [-6.19, 2.75, 26.65], [-3.19, 5.24, 26.29], [-4.93, 0.27, 26.56], [-2.16, 3.16, 24.85], [-10.79, -3.1, 25.89]], "largest_force_eV_per_A": 0.028}, "notes_on_the_results": {"warnings": ["TeO₂'s bare levels, and so the dipole, are those of its partly filled plane, and may be far from a real surface's. So may the line-up, where the crystals hardly bond.", "The joined cell has rearranged, moving an atom of Rb in RbDyS₂ by 1.6 Å and an atom of O in TeO₂ by 1.7 Å, and another search could end elsewhere.", "The crystals have begun to react or mix, and the values include that. These atoms have lost at least half of their shortest bonds to their own crystal, and are bonded to the other: 2 O of TeO₂ (from Te to Dy)."]}, "run_times": ["structure search with the learned potential PET-MAD and D3 (216 atoms): 1,043 s on 16 vCPUs (AMD EPYC).", "r²SCAN+rVV10 potentials and edges of a bulk crystal in our DFT code, 2 runs (4 to 12 atoms): 4 to 5 s each on 16 vCPUs (AMD EPYC).", "HSE06 band edges of a bulk crystal in our DFT code (4 atoms): 16 s on 16 vCPUs (AMD EPYC).", "HSE06 band edges of a bulk crystal in our DFT code (12 atoms): 10 s on 16 vCPUs (AMD EPYC).", "r²SCAN+rVV10 relaxation of a slab in our DFT code, 3 runs (72 to 216 atoms): 78 to 847 s each on 16 vCPUs (AMD EPYC, Intel Xeon).", "r²SCAN+rVV10 single point of a slab in our DFT code, 3 runs (72 to 216 atoms): 107 to 516 s each on 16 vCPUs (Intel Xeon)."]}